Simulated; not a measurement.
{"series": "Adsorption of chlorinating gases on Si(100)-(2×1), with one H on each dimer atom", "what_changes": "the gas", "about": "These values are gathered from the members' own records, and the series may have further members that aren't given here. A pair of members is compared in the methods that have both. The methods disagree on it if two put it in opposite orders, each by more than any stated margin, and it's otherwise too close to tell if one is within that margin. Signs are counted likewise. A percentage is null where the mean size is within the margin. Agreement between methods doesn't show that they're right.", "quantities": [{"quantity": "adsorption energy, in eV", "methods_and_checks": ["Plane-wave PAW DFT, with one adsorbate in a periodic slab's cell. A learned potential proposed the poses, r²SCAN+rVV10 relaxed the best, and the other functionals took its lowest structure, which they relaxed again on metals and left as it was elsewhere, so another form may be lower in them. Each value is for the lowest structure found in which the adsorbate stays whole, counted from the clean slab and the free adsorbate, and is negative for binding. A member that reacted in every start, or in effect in its lowest structure, is missing. Reactions weren't searched for and no barrier was calculated, so a member with no remark on a lower product may be only metastable too. Members can also differ in their cell, as each one's coverage shows, and unlike surfaces in their slab's thickness and in how fully they're ended."], "members": [{"member": "HCl", "note": "0.8 per nm²; no bond to the surface; its class is unchecked against measurements", "r²SCAN+rVV10": -0.17, "rev-vdW-DF2": -0.17, "RPBE-D3": -0.16, "HSE06-D3": -0.22, "ωB97M-V": -0.19}, {"member": "Cl2", "note": "0.8 per nm²; no bond to the surface; the search also met a lower product of a reaction, at -3.66 eV in r²SCAN+rVV10; its class is unchecked against measurements", "r²SCAN+rVV10": -0.26, "rev-vdW-DF2": -0.29, "RPBE-D3": -0.24, "HSE06-D3": -0.29, "ωB97M-V": -0.18}, {"member": "BCl3", "note": "0.8 per nm²; no bond to the surface; its class is unchecked against measurements", "r²SCAN+rVV10": -0.26, "rev-vdW-DF2": -0.26, "RPBE-D3": -0.25, "HSE06-D3": -0.36, "ωB97M-V": -0.33}, {"member": "SOCl2", "note": "0.8 per nm²; no bond to the surface; the search also met a lower product of a reaction, at -1.83 eV in r²SCAN+rVV10; its class is unchecked against measurements", "r²SCAN+rVV10": -0.34, "rev-vdW-DF2": -0.32, "RPBE-D3": -0.3, "HSE06-D3": -0.43, "ωB97M-V": -0.4}], "agreement": {"margin": 0.05, "all methods": {"on_each_member's_sign": {"agree": 4, "disagree": 0}, "on_each_pair's_order": {"agree": 2, "disagree": 0, "too_close_to_tell": 4}}, "rev-vdW-DF2 against r²SCAN+rVV10": {"on_each_member's_sign": {"agree": 4, "disagree": 0}, "on_each_pair's_order": {"agree": 4, "disagree": 0, "too_close_to_tell": 2}, "mean_difference": -0.0025, "mean_absolute_difference_as_percent_of_the_mean_size": 4.9, "mean_absolute_difference_in_changes_between_members_as_percent_of_their_mean_size": 29.4}, "RPBE-D3 against r²SCAN+rVV10": {"on_each_member's_sign": {"agree": 4, "disagree": 0}, "on_each_pair's_order": {"agree": 4, "disagree": 0, "too_close_to_tell": 2}, "mean_difference": 0.02, "mean_absolute_difference_as_percent_of_the_mean_size": 7.8, "mean_absolute_difference_in_changes_between_members_as_percent_of_their_mean_size": 19.6}, "HSE06-D3 against r²SCAN+rVV10": {"on_each_member's_sign": {"agree": 4, "disagree": 0}, "on_each_pair's_order": {"agree": 5, "disagree": 0, "too_close_to_tell": 1}, "mean_difference": -0.0675, "mean_absolute_difference_as_percent_of_the_mean_size": 26.2, "mean_absolute_difference_in_changes_between_members_as_percent_of_their_mean_size": 49.0}, "ωB97M-V against r²SCAN+rVV10": {"on_each_member's_sign": {"agree": 4, "disagree": 0}, "on_each_pair's_order": {"agree": 4, "disagree": 0, "too_close_to_tell": 2}, "mean_difference": -0.0175, "mean_absolute_difference_as_percent_of_the_mean_size": 22.3, "mean_absolute_difference_in_changes_between_members_as_percent_of_their_mean_size": 96.1}}}]}